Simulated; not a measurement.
{"material": "Pm-3m CoAl(100) on Pmn2₁ Cu₂HgSiS₄(010)", "family": "metals on semiconductors and insulators", "design": {"substrate": "Cu2HgSiS4", "film": "CoAl", "fit": 1}, "method": "One abrupt interface between two stoichiometric slabs in vacuum, at 0 K, with the film strained to the substrate. Indices are on the axes of each space group's standard setting. Each crystal was relaxed beforehand in r²SCAN+rVV10 in VASP. The learned potential PET-MAD ranked its faces and endings, and with D3 chose the arrangement, and but for magnetic metals and some other magnets set the film's thinning and inner displacements and each slab's far face, which DFT holds as they are. r²SCAN+rVV10 in our DFT code (PAW, 480 eV, dipole correction) relaxed up to 6 Å on each side of the interface, and the same atoms of each slab alone, for up to three pairs of endings. The values are those of the pair with the highest work of separation less the cost of its two cuts, which is the potential's less what the bare slabs gain in DFT. Band edges are those of the unstrained bulk crystals in HSE06, plus any spin–orbit shift from r²SCAN in VASP, lined up by the atoms' potentials in each slab's middle, and followed to the interface along any field there.", "check_against_measurements": {"summary": "The barriers were compared with published measurements on 249 pairs, whatever face was measured and with a pair's two barriers related by its measured gap, and were 0.45 eV off for electrons and 0.53 for holes (root mean square), with the largest misses on wide gaps. Their differences between two substrates under one metal beat predicting none, though for electrons only narrowly without the gaps of over 5 eV, but those between two metals on one substrate didn't: they were 0.44 eV off against 0.38, though 70% of those measured at 0.2 eV or more had the right sign. The works were compared with those of 62 pairs, mostly from liquid drops on ceramics or glass and then raised by 28% (the median by which the solid metals' calculated surface energies exceed their liquids' measured surface tensions), and were 0.76 J/m² too high on average, most of all on nitrides, SiC and diamond, and their differences were worse than predicting none (1.04 against 0.54 J/m²). The dipole is unchecked. Where two metals' barriers were calculated to differ by 0.65 eV or more, the measured difference was typically a third of that, so a ranking of metals is the calculation's, and may not hold in real contacts. The 25 electron barriers that were calculated at 0.6 eV or less, with 1.5 eV or more for holes, were 0.5 eV too low on average. About a fifth of the library was added after this comparison: most of its magnets, ordered alloys and semimetals, every crystal of over 24 atoms, and those with Pr, Nd or a noble gas. Eleven electron barriers with those metals, seven of them Cr's, were then 0.77 eV off, or 0.43 without Cr on BN, which was 2.2 eV too low. Three more were stopped unfinished.", "properties": {"electron barrier": {"bar": "missed, with an error in a change of substrate of 0.63 eV, against a bar of 0.40 and 1.31 for predicting no change", "least_change_taken_as_resolved": "0.65 eV"}, "hole barrier": {"bar": "missed, with an error in a change of substrate of 0.80 eV, against a bar of 0.40 and 1.71 for predicting no change", "least_change_taken_as_resolved": "0.8 eV"}}, "failed": {"a barrier's change between two metals on one substrate": "an error of 0.44 eV, against a bar of 0.40 and 0.38 for predicting no change", "work of separation": "an error in a change of 1.04 J/m², against a bar of 0.45 and 0.54 for predicting no change"}}, "known_limit": "Against measurements of liquid metals on crystals with a gap, this method's works of separation did worse than predicting no change. They are those of ideal, clean faces, and can be many times the measured ones, above all on diamond, SiC and nitrides.", "warnings": ["Nothing tests how far the two crystals would react in time, or whether this interface could be grown. Other faces, endings or oxygen contents can give very different values."], "caution": "Some of these results are doubtful; see the notes after them.", "substrate": {"formula": "Cu2HgSiS4", "space_group": "Pmn2_1", "lattice_lengths_A": [7.58, 6.42, 6.249], "face": "(010)", "cells_in_the_ending": 1, "outer_planes_before_relaxing": "Cu₂S₂, SiS at 0.9 Å, HgS at 1.2 Å", "on_the_relaxed_bare_face": "each element's outermost atom lies at a depth of 0.0 Å for S, 0.8 Å for Cu, 1.0 Å for Si and 1.2 Å for Hg", "hse06_gap_eV": 1.64, "r2scan_rvv10_gap_without_spin_orbit_coupling_eV": 0.74, "spin_orbit_coupling_included": true, "bare_ionisation_energy_eV": 5.92, "bare_electron_affinity_eV": 4.28}, "film": {"formula": "CoAl", "space_group": "Pm-3m", "lattice_lengths_A": [2.817, 2.817, 2.817], "face": "(100)", "cells_in_the_ending": 1, "outer_planes_before_relaxing": "Co, Al at 1.4 Å, Co at 2.8 Å", "on_the_relaxed_bare_face": "each element's outermost atom lies at a depth of 0.0 Å for Co and 1.3 Å for Al", "note": "The lattice lengths are the unstrained crystal's, and the bare levels the strained film's.", "bare_work_function_eV": 4.33}, "fit": "12 cells of CoAl(100) on 2 of Cu₂HgSiS₄(010), with [012] along [001], in 94.7 Å² and 248 atoms; the film is strained by +4.0% and −4.3% in the plane and +0.4% along its normal", "values": {"electron_barrier_eV": 0.73, "hole_barrier_eV": 0.91, "work_of_separation_J_per_m2": 2.84, "shortest_distance_across_A": 2.13, "interface_dipole_eV": -0.68}, "standard_errors": {}, "definitions": {"electron_barrier_eV": "The substrate's conduction edge less the Fermi level.", "hole_barrier_eV": "The Fermi level less the substrate's valence edge.", "work_of_separation_J_per_m2": "The energy to part the interface into two relaxed slabs, with the film still strained.", "shortest_distance_across_A": "The shortest distance between an atom of the substrate and one of the film.", "interface_dipole_eV": "How far joining raises the film's levels against the substrate's, from where a common vacuum level puts them."}, "search": ["the learned potential PET-MAD, with D3's dispersion, relaxed 32 placings of 2 pairs of endings, and has a work of separation of 2.93 J/m² for this one", "Cu₂HgSiS₄ ends, before relaxing and in one cell of its face, in Cu₂S₂, SiS at 0.9 Å, HgS at 1.2 Å", "CoAl ends, before relaxing and in one cell of its face, in Co, Al at 1.4 Å, Co at 2.8 Å"], "other_endings": [], "bonding": "shortest distance across 2.13 Å (Co–S, the film's atom first); contacts within 1.17 times their covalent radii and 0.7 Å of both atoms' shortest: Co–S 15.8 per nm² at 2.13–2.43 Å, Co–Si 5.3 per nm² at 2.23–2.75 Å, Co–Cu 16.9 per nm² at 2.41–2.64 Å, Al–S 1.1 per nm² at 2.64 Å, Al–Cu 4.2 per nm² at 2.70–2.86 Å", "structure": {"cell_A": [[6.249, 0.0, 0.0], [0.0, 15.16, 0.0], [0.0, 0.0, 51.2]], "symbols": "S S Cu Cu S Si Hg S S Hg Si S Cu Cu S S S S Cu Cu S Si Hg S S Hg Si S Cu Cu S S S S Cu Cu S Si Hg S S Hg Si S Cu Cu S S S S Cu Cu S Si Hg S S Hg Si S Cu Cu S S S S Cu Cu S Si Hg S S Hg Si S Cu Cu S S S S Cu Cu S Si Hg S S Hg Si S Cu Cu S S S S Cu Cu S Si Hg S S Hg Si S Cu Cu S S S S Cu Cu S Si Hg S S Hg Si S Cu Cu S S Al Co Al Co Al Co Al Co Al Co Al Co Al Co Al Co Al Co Al Co Al Co Al Co Al Co Al Co Al Co Al Co Al Co Al Co Al Co Al Co Al Co Al Co Al Co Al Co Al Co Al Co Al Co Al Co Al Co Al Co Al Co Al Co Al Co Al Co Al Co Al Co Al Co Al Co Al Co Al Co Al Co Al Co Al Co Al Co Al Co Al Co Al Co Al Co Al Co Al Co Al Co Al Co Al Co Al Co Al Co Al Co Al Co Al Co Al Co Al Co", "substrate_atoms": 128, "positions_from_the_learned_potential_A": [[5.37, 1.7, 6.64], [5.36, 5.9, 6.63], [3.3, 1.82, 7.4], [3.29, 5.77, 7.4], [2.04, 0.01, 7.27], [6.17, 0.01, 7.64], [6.19, 3.81, 7.82], [2.5, 3.79, 8.03], [5.73, 0.0, 9.77], [3.18, 0.0, 9.73], [3.1, 3.8, 10.09], [5.23, 3.79, 10.25], [0.0, 1.87, 10.95], [0.0, 5.71, 10.95], [2.28, 2.07, 11.06], [2.28, 5.52, 11.06], [5.4, 1.69, 13.08], [5.4, 5.89, 13.08], [3.13, 1.91, 13.18], [3.13, 5.67, 13.18], [2.11, 0.0, 13.91], [6.22, 0.0, 14.11], [0.04, 3.79, 14.29], [2.58, 3.79, 14.36], [5.7, 0.0, 16.19], [3.17, 0.0, 16.26], [3.1, 3.79, 16.44], [5.23, 3.79, 16.64], [0.01, 1.88, 17.37], [0.01, 5.7, 17.37], [2.28, 2.1, 17.47], [2.28, 5.48, 17.47], [5.4, 1.69, 19.5], [5.4, 5.89, 19.5], [3.13, 1.91, 19.6], [3.13, 5.67, 19.6], [2.11, 0.0, 20.33], [6.22, 0.0, 20.53], [0.04, 3.79, 20.71], [2.58, 3.79, 20.78], [5.7, 0.0, 22.61], [3.17, 0.0, 22.68], [3.1, 3.79, 22.86], [5.23, 3.79, 23.06], [0.01, 1.88, 23.79], [0.01, 5.7, 23.79], [2.28, 2.1, 23.89], [2.28, 5.48, 23.89], [5.39, 1.78, 25.86], [5.33, 5.75, 25.85], [3.12, 2.11, 26.22], [3.05, 5.57, 26.11], [2.13, 0.1, 26.75], [0.0, 0.09, 26.89], [0.25, 3.75, 27.07], [2.63, 3.88, 27.65], [5.42, 0.48, 28.77], [3.06, 13.74, 28.66], [3.05, 3.75, 29.94], [5.25, 3.81, 29.7], [6.06, 1.8, 30.49], [4.57, 5.87, 30.42], [2.55, 1.66, 30.22], [1.86, 6.88, 30.81], [5.37, 9.28, 6.64], [5.36, 13.48, 6.63], [3.3, 9.4, 7.4], [3.29, 13.35, 7.4], [2.04, 7.59, 7.27], [6.17, 7.59, 7.64], [6.19, 11.39, 7.82], [2.5, 11.37, 8.03], [5.73, 7.58, 9.77], [3.18, 7.58, 9.73], [3.1, 11.38, 10.09], [5.23, 11.37, 10.25], [0.0, 9.45, 10.95], [0.0, 13.29, 10.95], [2.28, 9.65, 11.06], [2.28, 13.1, 11.06], [5.4, 9.27, 13.08], [5.4, 13.47, 13.08], [3.13, 9.49, 13.18], [3.13, 13.25, 13.18], [2.11, 7.58, 13.91], [6.22, 7.58, 14.11], [0.04, 11.37, 14.29], [2.58, 11.37, 14.36], [5.7, 7.58, 16.19], [3.17, 7.58, 16.26], [3.1, 11.37, 16.44], [5.23, 11.37, 16.64], [0.01, 9.46, 17.37], [0.01, 13.28, 17.37], [2.28, 9.68, 17.47], [2.28, 13.06, 17.47], [5.4, 9.27, 19.5], [5.4, 13.47, 19.5], [3.13, 9.49, 19.6], [3.13, 13.25, 19.6], [2.11, 7.58, 20.33], [6.22, 7.58, 20.53], [0.04, 11.37, 20.71], [2.58, 11.37, 20.78], [5.7, 7.58, 22.61], [3.17, 7.58, 22.68], [3.1, 11.37, 22.86], [5.23, 11.37, 23.06], [0.01, 9.46, 23.79], [0.01, 13.28, 23.79], [2.28, 9.68, 23.89], [2.28, 13.06, 23.89], [5.3, 9.22, 25.88], [5.42, 13.5, 25.95], [3.02, 9.38, 26.06], [3.14, 13.25, 25.98], [1.98, 7.48, 26.83], [6.14, 7.48, 26.81], [0.28, 11.27, 26.82], [2.66, 11.34, 27.15], [5.11, 7.32, 28.71], [3.27, 9.0, 28.89], [3.68, 12.33, 30.68], [5.24, 11.09, 30.07], [5.53, 8.42, 30.57], [4.78, 14.49, 30.55], [1.55, 10.02, 30.24], [1.13, 13.41, 30.83], [5.96, 1.93, 44.57], [4.13, 1.29, 43.23], [5.95, 1.92, 41.78], [4.13, 1.29, 40.38], [5.95, 1.92, 38.98], [4.13, 1.29, 37.57], [5.95, 1.94, 36.16], [4.14, 1.29, 34.76], [5.91, 1.93, 33.24], [3.93, 1.29, 31.95], [0.75, 4.45, 44.57], [5.17, 3.82, 43.23], [0.75, 4.45, 41.78], [5.17, 3.82, 40.38], [0.75, 4.45, 38.98], [5.17, 3.82, 37.57], [0.75, 4.46, 36.15], [5.18, 3.83, 34.73], [0.78, 4.43, 33.27], [5.19, 3.84, 31.9], [3.35, 3.19, 44.57], [1.53, 2.56, 43.23], [3.35, 3.19, 41.78], [1.53, 2.56, 40.38], [3.35, 3.19, 38.98], [1.53, 2.55, 37.57], [3.36, 3.18, 36.15], [1.51, 2.58, 34.75], [3.37, 3.21, 33.32], [1.6, 2.5, 32.0], [1.79, 6.98, 44.57], [6.22, 6.35, 43.23], [1.79, 6.98, 41.78], [6.22, 6.35, 40.38], [1.79, 6.98, 38.98], [6.22, 6.34, 37.57], [1.8, 6.97, 36.17], [6.21, 6.34, 34.75], [1.85, 6.95, 33.45], [0.15, 6.38, 31.99], [4.39, 5.72, 44.57], [2.57, 5.08, 43.23], [4.39, 5.71, 41.78], [2.57, 5.08, 40.38], [4.39, 5.71, 38.98], [2.57, 5.08, 37.57], [4.4, 5.71, 36.16], [2.59, 5.07, 34.76], [4.4, 5.72, 33.24], [2.58, 5.04, 31.75], [0.23, 10.77, 44.57], [4.65, 10.14, 43.23], [0.23, 10.77, 41.78], [4.65, 10.14, 40.38], [0.23, 10.77, 38.98], [4.65, 10.13, 37.57], [0.22, 10.76, 36.17], [4.66, 10.13, 34.77], [0.24, 10.73, 33.35], [4.66, 10.2, 32.02], [2.83, 9.51, 44.57], [1.01, 8.87, 43.23], [2.83, 9.5, 41.78], [1.01, 8.87, 40.38], [2.83, 9.5, 38.98], [1.01, 8.87, 37.57], [2.84, 9.49, 36.17], [1.02, 8.86, 34.77], [2.87, 9.51, 33.38], [1.22, 8.82, 31.95], [5.44, 8.24, 44.57], [3.61, 7.61, 43.23], [5.43, 8.24, 41.78], [3.61, 7.61, 40.38], [5.43, 8.24, 38.98], [3.61, 7.61, 37.57], [5.45, 8.24, 36.16], [3.66, 7.6, 34.78], [5.48, 8.25, 33.27], [3.56, 7.61, 31.95], [1.27, 13.3, 44.57], [5.7, 12.66, 43.23], [1.27, 13.29, 41.78], [5.7, 12.66, 40.38], [1.27, 13.29, 38.98], [5.69, 12.66, 37.57], [1.26, 13.3, 36.18], [5.66, 12.66, 34.78], [1.21, 13.27, 33.46], [5.72, 12.53, 31.87], [3.87, 12.03, 44.57], [2.05, 11.4, 43.23], [3.87, 12.03, 41.78], [2.05, 11.4, 40.38], [3.87, 12.03, 38.98], [2.05, 11.4, 37.57], [3.86, 12.02, 36.18], [2.04, 11.39, 34.78], [3.83, 12.04, 33.37], [2.01, 11.44, 31.82], [2.31, 0.66, 44.57], [0.49, 0.03, 43.23], [2.31, 0.66, 41.78], [0.49, 0.03, 40.38], [2.31, 0.66, 38.98], [0.49, 0.03, 37.57], [2.3, 0.67, 36.17], [0.44, 0.05, 34.79], [2.27, 0.67, 33.42], [0.52, 15.09, 32.02], [4.91, 14.56, 44.57], [3.09, 13.93, 43.23], [4.91, 14.56, 41.78], [3.09, 13.93, 40.38], [4.91, 14.56, 38.98], [3.09, 13.92, 37.57], [4.9, 14.56, 36.17], [3.09, 13.93, 34.79], [4.89, 14.56, 33.29], [2.92, 13.92, 32.06]], "relaxed_positions_A": [[5.37, 1.7, 6.64], [5.36, 5.9, 6.63], [3.3, 1.82, 7.4], [3.29, 5.77, 7.4], [2.04, 0.01, 7.27], [6.17, 0.01, 7.64], [6.19, 3.81, 7.82], [2.5, 3.79, 8.03], [5.73, 0.0, 9.77], [3.18, 0.0, 9.73], [3.1, 3.8, 10.09], [5.23, 3.79, 10.25], [0.0, 1.87, 10.95], [0.0, 5.71, 10.95], [2.28, 2.07, 11.06], [2.28, 5.52, 11.06], [5.4, 1.69, 13.08], [5.4, 5.89, 13.08], [3.13, 1.91, 13.18], [3.13, 5.67, 13.18], [2.11, 0.0, 13.91], [6.22, 0.0, 14.11], [0.04, 3.79, 14.29], [2.58, 3.79, 14.36], [5.7, 0.0, 16.19], [3.17, 0.0, 16.26], [3.1, 3.79, 16.44], [5.23, 3.79, 16.64], [0.01, 1.88, 17.37], [0.01, 5.7, 17.37], [2.28, 2.1, 17.47], [2.28, 5.48, 17.47], [5.4, 1.69, 19.5], [5.4, 5.89, 19.5], [3.13, 1.91, 19.6], [3.13, 5.67, 19.6], [2.11, 0.0, 20.33], [6.22, 0.0, 20.53], [0.04, 3.79, 20.71], [2.58, 3.79, 20.78], [5.7, 0.0, 22.61], [3.17, 0.0, 22.68], [3.1, 3.79, 22.86], [5.23, 3.79, 23.06], [0.01, 1.88, 23.79], [0.01, 5.7, 23.79], [2.28, 2.1, 23.89], [2.28, 5.48, 23.89], [5.39, 1.78, 25.86], [5.33, 5.76, 25.86], [3.11, 2.12, 26.17], [3.05, 5.57, 26.11], [2.13, 0.1, 26.71], [0.01, 0.09, 26.89], [0.24, 3.75, 27.07], [2.62, 3.88, 27.65], [5.46, 0.47, 28.79], [3.05, 13.8, 28.65], [3.04, 3.73, 29.95], [5.25, 3.81, 29.71], [6.05, 1.8, 30.51], [4.6, 5.88, 30.42], [2.58, 1.63, 30.23], [1.88, 6.89, 30.8], [5.37, 9.28, 6.64], [5.36, 13.48, 6.63], [3.3, 9.4, 7.4], [3.29, 13.35, 7.4], [2.04, 7.59, 7.27], [6.17, 7.59, 7.64], [6.19, 11.39, 7.82], [2.5, 11.37, 8.03], [5.73, 7.58, 9.77], [3.18, 7.58, 9.73], [3.1, 11.38, 10.09], [5.23, 11.37, 10.25], [0.0, 9.45, 10.95], [0.0, 13.29, 10.95], [2.28, 9.65, 11.06], [2.28, 13.1, 11.06], [5.4, 9.27, 13.08], [5.4, 13.47, 13.08], [3.13, 9.49, 13.18], [3.13, 13.25, 13.18], [2.11, 7.58, 13.91], [6.22, 7.58, 14.11], [0.04, 11.37, 14.29], [2.58, 11.37, 14.36], [5.7, 7.58, 16.19], [3.17, 7.58, 16.26], [3.1, 11.37, 16.44], [5.23, 11.37, 16.64], [0.01, 9.46, 17.37], [0.01, 13.28, 17.37], [2.28, 9.68, 17.47], [2.28, 13.06, 17.47], [5.4, 9.27, 19.5], [5.4, 13.47, 19.5], [3.13, 9.49, 19.6], [3.13, 13.25, 19.6], [2.11, 7.58, 20.33], [6.22, 7.58, 20.53], [0.04, 11.37, 20.71], [2.58, 11.37, 20.78], [5.7, 7.58, 22.61], [3.17, 7.58, 22.68], [3.1, 11.37, 22.86], [5.23, 11.37, 23.06], [0.01, 9.46, 23.79], [0.01, 13.28, 23.79], [2.28, 9.68, 23.89], [2.28, 13.06, 23.89], [5.31, 9.24, 25.88], [5.42, 13.5, 25.95], [3.04, 9.41, 26.06], [3.15, 13.24, 25.99], [1.99, 7.49, 26.79], [6.14, 7.49, 26.81], [0.28, 11.3, 26.82], [2.65, 11.35, 27.18], [5.13, 7.34, 28.73], [3.23, 8.98, 28.85], [3.65, 12.37, 30.66], [5.2, 11.09, 30.11], [5.54, 8.43, 30.59], [4.8, 14.51, 30.58], [1.54, 10.02, 30.25], [1.14, 13.41, 30.84], [5.97, 1.92, 44.62], [4.15, 1.28, 43.29], [5.97, 1.91, 41.84], [4.15, 1.28, 40.44], [5.97, 1.91, 39.04], [4.14, 1.28, 37.62], [5.96, 1.93, 36.19], [4.15, 1.29, 34.79], [5.92, 1.92, 33.26], [3.95, 1.28, 31.97], [0.76, 4.44, 44.62], [5.19, 3.81, 43.29], [0.76, 4.44, 41.84], [5.19, 3.81, 40.44], [0.76, 4.44, 39.04], [5.19, 3.81, 37.62], [0.76, 4.45, 36.19], [5.2, 3.82, 34.76], [0.8, 4.43, 33.29], [5.21, 3.83, 31.91], [3.36, 3.18, 44.62], [1.54, 2.55, 43.29], [3.36, 3.18, 41.84], [1.54, 2.55, 40.44], [3.36, 3.18, 39.04], [1.54, 2.55, 37.62], [3.37, 3.18, 36.19], [1.52, 2.57, 34.78], [3.38, 3.2, 33.34], [1.61, 2.48, 32.0], [1.8, 6.97, 44.62], [6.23, 6.34, 43.29], [1.8, 6.97, 41.84], [6.23, 6.34, 40.44], [1.8, 6.97, 39.04], [6.23, 6.34, 37.62], [1.81, 6.96, 36.21], [6.23, 6.33, 34.79], [1.86, 6.94, 33.46], [0.16, 6.38, 32.0], [4.41, 5.71, 44.62], [2.58, 5.07, 43.29], [4.4, 5.7, 41.84], [2.58, 5.07, 40.44], [4.4, 5.7, 39.04], [2.58, 5.07, 37.62], [4.42, 5.7, 36.19], [2.61, 5.07, 34.78], [4.43, 5.71, 33.27], [2.62, 5.05, 31.76], [0.24, 10.76, 44.62], [4.67, 10.13, 43.29], [0.24, 10.76, 41.84], [4.67, 10.13, 40.44], [0.24, 10.76, 39.04], [4.66, 10.13, 37.62], [0.24, 10.75, 36.21], [4.67, 10.12, 34.8], [0.24, 10.72, 33.37], [4.64, 10.2, 32.03], [2.84, 9.5, 44.62], [1.02, 8.86, 43.29], [2.84, 9.49, 41.84], [1.02, 8.86, 40.44], [2.84, 9.49, 39.04], [1.02, 8.86, 37.62], [2.85, 9.48, 36.21], [1.03, 8.85, 34.8], [2.88, 9.49, 33.41], [1.24, 8.81, 31.97], [5.45, 8.23, 44.62], [3.62, 7.6, 43.29], [5.45, 8.23, 41.84], [3.62, 7.6, 40.44], [5.45, 8.23, 39.04], [3.62, 7.6, 37.62], [5.46, 8.22, 36.2], [3.67, 7.59, 34.81], [5.49, 8.24, 33.28], [3.59, 7.58, 31.96], [1.28, 13.29, 44.62], [5.71, 12.65, 43.29], [1.28, 13.28, 41.84], [5.71, 12.65, 40.44], [1.28, 13.28, 39.04], [5.71, 12.65, 37.62], [1.27, 13.29, 36.22], [5.67, 12.65, 34.8], [1.22, 13.26, 33.48], [5.73, 12.51, 31.89], [3.88, 12.02, 44.62], [2.06, 11.39, 43.29], [3.88, 12.02, 41.84], [2.06, 11.39, 40.44], [3.88, 12.02, 39.04], [2.06, 11.39, 37.62], [3.88, 12.02, 36.22], [2.05, 11.39, 34.81], [3.84, 12.04, 33.38], [2.04, 11.39, 31.85], [2.32, 0.65, 44.62], [0.5, 0.02, 43.29], [2.32, 0.65, 41.84], [0.5, 0.02, 40.44], [2.32, 0.65, 39.04], [0.5, 0.02, 37.62], [2.31, 0.66, 36.21], [0.46, 0.03, 34.82], [2.28, 0.67, 33.46], [0.54, 15.11, 32.03], [4.93, 14.55, 44.62], [3.1, 13.92, 43.29], [4.93, 14.55, 41.84], [3.1, 13.92, 40.44], [4.93, 14.55, 39.04], [3.1, 13.92, 37.62], [4.91, 14.55, 36.21], [3.1, 13.92, 34.82], [4.89, 14.56, 33.31], [2.91, 13.93, 32.07]], "largest_force_eV_per_A": 0.018}, "notes_on_the_results": {"warnings": ["The joined cell has rearranged, moving an atom of Cu in Cu₂HgSiS₄ by 1.9 Å, and another search could end elsewhere.", "The crystals have begun to react or mix, and the values include that. These atoms have lost at least half of their shortest bonds to their own crystal, and are bonded to the other: 3 S of Cu₂HgSiS₄ (from Cu to Co), 1 Si of Cu₂HgSiS₄ (from S to Co) and 1 S of Cu₂HgSiS₄ (from Si to Co)."]}, "run_times": ["structure search with the learned potential PET-MAD and D3 (248 atoms): 457 s on 16 vCPUs (Intel Xeon).", "r²SCAN+rVV10 potentials and edges of a bulk crystal in our DFT code (16 atoms): 8 s on 16 vCPUs (AMD EPYC).", "HSE06 band edges of a bulk crystal in our DFT code (16 atoms): 9 s on 16 vCPUs (AMD EPYC).", "r²SCAN+rVV10 relaxation of a slab in our DFT code, 3 runs (120 to 248 atoms): 249 to 2,899 s each on 16 vCPUs (Intel Xeon).", "r²SCAN+rVV10 single point of a slab in our DFT code (248 atoms): 453 s on 60 vCPUs (AMD EPYC).", "r²SCAN+rVV10 single point of a slab in our DFT code, 2 runs (120 to 128 atoms): 188 to 225 s each on 16 vCPUs (Intel Xeon)."]}